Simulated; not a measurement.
{"formula": "RhPtIn2", "space_group": "P4/mmm", "property": "orbital make-up of the electronic states", "method": {"name": "r²SCAN, with Löwdin's projections of the states", "program": "our DFT code", "known_error": "In our tests on 61 crystals, our DFT code and VASP agreed within 0.05 eV on a centre and 1 point on a share nine times in ten, but another choice of orbitals often changes a share by 10 to 60% of itself, and typically moves a centre by 0.1 eV, or by 0.3 for an early metal's d and 0.7 for a metal's p."}, "notes": ["Our DFT code projects the states on free atoms' orbitals, made orthogonal by Löwdin's method, and our own script averages over energy, so counts and shares are approximate.", "A shell's centre is the mean energy of the middle 80% of its filled states, over all its element's atoms, and its marks are the means around their 10% and 90% points. Its count includes its share of the bonds, so a formally empty shell has one too.", "Energies are from the Fermi level, and states are counted down to −12 eV, or −17 for In 5s and In 5p. A shell may have gaps between its marks, so its centre is a mean and needn't be a level. Weight in a distant band can pull a mark far out, and the centre too.", "Densities of states are of both spins, and are converged to about 5%, except beside narrow peaks and in dips. Those at the Fermi level are averaged over about 0.1 eV, so beside a steep edge they take in its tail.", "The rest of the states lies in shells that aren't named, such as most elements' outer s, or in no orbital, as between the atoms. Most metals' empty p shells aren't projected on, so their neighbours' counts and shares take in part of that weight.", "These states are calculated without spin–orbit coupling, which would split In 5p and Pt 5d."], "values": {"filled_shells": {"Pt 5d": {"electrons_per_atom": 9.1, "centre_eV": -3.6, "lower_mark_eV": -5.5, "upper_mark_eV": -1.8}, "Rh 4d": {"electrons_per_atom": 8.5, "centre_eV": -2.45, "lower_mark_eV": -4.6, "upper_mark_eV": -1.1}, "In 5s": {"electrons_per_atom": 1.0, "centre_eV": -7.17, "lower_mark_eV": -9.6, "upper_mark_eV": -3.7}, "In 5p": {"electrons_per_atom": 2.0, "centre_eV": -4.5, "lower_mark_eV": -8.3, "upper_mark_eV": -1.3}}, "states_at_the_fermi_level_per_eV_per_atom": 0.37, "mean_states_per_eV_per_atom_in_ranges_from_the_fermi_level": {"−1.5 to 0 eV": 0.39, "−0.3 to 0 eV": 0.38, "0 to 0.3 eV": 0.38, "0 to 1.5 eV": 0.37}, "shares_at_the_fermi_level_percent": {"Rh 4d": 43, "In 5p": 29, "Pt 5d": 14, "In 5s": 6, "the rest": 8}, "states_at_the_fermi_level_per_eV_per_atom_of_its_element": {"Pt 5d": 0.21, "Rh 4d": 0.63, "In 5s": 0.043, "In 5p": 0.22}}, "structure": {"cell": {"a": 3.353, "c": 6.074}, "sites": [["Pt", "1a", 0, 0, 0], ["Rh", "1b", 0, 0, 0.5], ["In", "2h", 0.5, 0.5, 0.2548]], "relaxed_in": "r²SCAN", "starting_structure": "a guess, made by putting other elements into a structure that a learned potential had relaxed, and scaling its cell"}, "ground_state": {"method": "r²SCAN", "program": "our DFT code", "energy_above_hull_meV_per_atom": 82, "magnetic_order": "none"}, "notes_on_the_results": {"notes": ["Within 1.5 eV of the Fermi level the density of states, per eV and atom and averaged over about 0.1 eV, is highest (0.89) at the lower end of that range. Within 1.5 eV of the Fermi level it is lowest (0.28) at the upper end of that range."]}, "run_times": {"this_property": ["Our DFT code, r²SCAN single point with density of states (4 atoms, 726 k-points, 4,400-point k-mesh for the density of states): 18 s on 4 vCPUs (AMD EPYC)."]}}